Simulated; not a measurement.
{"material": "Fm-3m CoO(100) on F-43m CdSe(100)", "family": "junctions of semiconductors and insulators", "design": {"substrate": "CdSe F-43m", "film": "CoO", "fit": 1}, "method": "One abrupt interface between two stoichiometric slabs in vacuum, at 0 K, with the film strained to the substrate. Indices are on the axes of each space group's standard setting. Each crystal was relaxed beforehand in r²SCAN+rVV10 in VASP. The learned potential PET-MAD ranked its faces and endings, and with D3 chose the arrangement, and but for magnetic metals and some other magnets set the film's thinning and inner displacements and each slab's far face, which DFT holds as they are. r²SCAN+rVV10 in our DFT code (PAW, 480 eV, dipole correction) relaxed up to 6 Å on each side of the interface, and the same atoms of each slab alone, for up to three pairs of endings. The values are those of the pair with the highest work of separation less the cost of its two cuts, which is the potential's less what the bare slabs gain in DFT. Band edges are those of the unstrained bulk crystals in HSE06, plus any spin–orbit shift from r²SCAN in VASP, lined up by the atoms' potentials in each slab's middle, and followed to the interface along any field there.", "check_against_measurements": {"summary": "The valence offsets were compared with published measurements on 103 pairs, whatever face was measured, and the conduction offsets on 40, many of them derived from measured gaps. They were 0.91 and 0.93 eV off (root mean square). Half of the valence offsets were within 0.38 eV, but 19 missed by over 1 eV, and the worst by 3.9 eV. Sorted afterwards, those with a face that is said to be made neutral by a partly filled plane, or with a warning of a field, did no better than predicting no change, and those with a gap of over 6 eV were about 1.2 eV off. The work and the dipole are unchecked. About a fifth of the library was added after this comparison: most of its magnets, ordered alloys and semimetals, every crystal of over 24 atoms, and those with Pr, Nd or a noble gas.", "properties": {"valence offset": {"bar": "missed, with a mean error in a change of 0.92 eV, against a bar of 0.35 and 1.76 for predicting no change", "least_change_taken_as_resolved": "0.95 eV"}, "conduction offset": {"bar": "missed, with a mean error in a change of 0.70 eV, against a bar of 0.35 and 1.42 for predicting no change", "least_change_taken_as_resolved": "0.95 eV"}}}, "known_limit": "Our DFT code often warns that a k-mesh, which is shifted off Γ, lacks the crystal's symmetry. For 107 bulk crystals with that warning, the HSE06 gaps were within 0.1 eV of VASP's. Its effect on the slabs is untested.", "warnings": ["HSE06 can miss a magnet's gap by over 1 eV. It makes those of iron(III)'s and chromium(III)'s oxides too wide, and those of manganese(II)'s compounds too narrow.", "Nothing tests how far the two crystals would react in time, or whether this interface could be grown. Other faces, endings or oxygen contents can give very different values."], "caution": "Some of these results are doubtful; see the notes after them.", "substrate": {"formula": "CdSe", "space_group": "F-43m", "lattice_lengths_A": [6.111, 6.111, 6.111], "face": "(100)", "cells_in_the_ending": 2, "outer_planes_before_relaxing": "Cd, Se₂ at 1.5 Å", "on_the_relaxed_bare_face": "each element's outermost atom lies at a depth of 0.0 Å for Cd and 0.1 Å for Se", "hse06_gap_eV": 1.39, "r2scan_rvv10_gap_without_spin_orbit_coupling_eV": 1.01, "spin_orbit_coupling_included": true, "bare_ionisation_energy_eV": 5.83, "bare_electron_affinity_eV": 4.44}, "film": {"formula": "CoO", "space_group": "Fm-3m", "lattice_lengths_A": [4.215, 4.215, 4.215], "face": "(100)", "cells_in_the_ending": 1, "outer_planes_before_relaxing": "Co₂O₂, Co₂O₂ at 2.1 Å", "on_the_relaxed_bare_face": "each element's outermost atom lies at a depth of 0.0 Å for O and 0.0 Å for Co", "space_group_note": "The group is that without the spins. The cell was relaxed in a magnetic order of lower symmetry.", "note": "The lattice lengths are the unstrained crystal's, and the bare levels the strained film's.", "hse06_gap_eV": 3.61, "r2scan_rvv10_gap_without_spin_orbit_coupling_eV": 0.82, "spin_orbit_coupling_included": false, "bare_ionisation_energy_eV": 5.28, "bare_electron_affinity_eV": 1.67}, "fit": "2 cells of CoO(100) on 2 of CdSe(100), with [011] along [001], in 37.3 Å² and 120 atoms; the film is strained by +2.6% and +2.5% in the plane and −1.2% along its normal", "values": {"valence_offset_eV": 0.2, "conduction_offset_eV": 2.42, "work_of_separation_J_per_m2": 0.85, "shortest_distance_across_A": 2.28, "interface_dipole_eV": -0.35, "alignment": "staggered (type II), with the lower conduction edge in CdSe and the higher valence edge in CoO"}, "standard_errors": {"valence_offset_eV": 0.2, "conduction_offset_eV": 0.2, "interface_dipole_eV": 0.2}, "definitions": {"valence_offset_eV": "The film's valence edge less the substrate's.", "conduction_offset_eV": "The film's conduction edge less the substrate's.", "work_of_separation_J_per_m2": "The energy to part the interface into two relaxed slabs, with the film still strained.", "shortest_distance_across_A": "The shortest distance between an atom of the substrate and one of the film.", "interface_dipole_eV": "How far joining raises the film's levels against the substrate's, from where a common vacuum level puts them.", "standard_errors": "Rough allowances for tied endings, a field in a slab, charge in r²SCAN's bands or a semimetal's gap on the k-mesh. They aren't statistical, and leave out the method's own error."}, "search": ["the learned potential PET-MAD, with D3's dispersion, relaxed 32 placings of 2 pairs of endings, and has a work of separation of 0.75 J/m² for this one", "CdSe(100) is made neutral by a partly filled outer plane, and ends, before relaxing and in 2 cells of its face, in Cd, Se₂ at 1.5 Å", "CoO ends, before relaxing and in one cell of its face, in Co₂O₂, Co₂O₂ at 2.1 Å", "the potential has no spin, and was given Mg in place of Co"], "other_endings": ["in the same DFT with CdSe ending in Se, Cd₂ at 1.5 Å, which ranks 0.73 J/m² behind: valence offset +0.26 eV, conduction offset +2.48 eV, dipole −1.59 eV and work of separation 0.41 J/m², with a bare ionisation energy of 7.13 eV for CdSe and Co–Se nearest across (its joined cell's furthest atom, of Se, moved 0.60 Å; less sure, for charge in r²SCAN's own bands)"], "bonding": "shortest distance across 2.28 Å (O–Cd, the film's atom first); contacts within 1.17 times their covalent radii and 0.7 Å of both atoms' shortest: O–Cd 2.7 per nm² at 2.28 Å, Co–Se 5.4 per nm² at 2.75–2.76 Å", "magnetism": ["bulk CoO is antiferromagnetic, with 2.6 µB on Co, which came lowest from 3 collinear starts in VASP's r²SCAN before it was relaxed; longer and non-collinear orders weren't tried, and the real crystal's may differ", "in our DFT code's spheres, which differ from VASP's, its magnetic atoms nearest the interface have 2.4 to 2.5 µB on Co, against 2.5 µB on Co at the bare face; inside the slab they have 2.5 µB on Co", "CoO's cells are counted as magnetic ones, and its slab's moments needn't cancel", "with spins started as in the bulk, the joined cell has 0.0 µB, and its parts 0.0"], "moments_of_the_structures_atoms_bohr_magnetons": [-0.0, 0.0, 0.0, -0.0, 0.0, -0.0, 0.0, -0.0, 0.0, -0.0, -0.0, -0.0, 0.0, 0.0, -0.0, -0.0, -0.0, -0.0, -0.0, -0.0, -0.0, 0.0, -0.0, 0.0, -0.0, -0.0, 0.0, -0.0, 0.0, 0.01, -0.01, 0.0, 2.49, 0.05, -2.49, -0.05, 2.5, -0.02, -2.5, 0.02, 2.48, 0.0, -2.48, -0.0, 2.49, -0.0, -2.49, 0.0, 2.5, 0.0, -2.5, -0.0, 2.5, -0.0, -2.5, 0.0, 2.5, -0.0, -2.5, 0.0, 2.49, 0.0, -2.49, -0.0, 2.48, -0.0, -2.49, 0.0, 2.5, 0.0, -2.48, -0.03, 2.44, -0.05, -2.5, 0.02, 2.49, 0.05, -2.49, -0.05, 2.5, -0.02, -2.5, 0.02, 2.48, 0.0, -2.48, -0.0, 2.49, -0.0, -2.49, 0.0, 2.5, 0.0, -2.5, -0.0, 2.5, -0.0, -2.5, 0.0, 2.5, -0.0, -2.5, 0.0, 2.49, 0.0, -2.49, -0.0, 2.49, -0.0, -2.48, -0.0, 2.49, 0.03, -2.47, 0.0, 2.51, -0.05, -2.45, 0.06], "structure": {"cell_A": [[4.321, 4.321, 0.0], [-4.321, 4.321, 0.0], [0.0, 0.0, 60.48]], "symbols": "Cd Se Se Cd Cd Se Se Cd Cd Se Se Cd Cd Se Se Cd Cd Se Se Cd Cd Se Se Cd Cd Se Se Cd Cd Se Se Cd Co O Co O Co O Co O Co O Co O Co O Co O Co O Co O Co O Co O Co O Co O Co O Co O Co O Co O Co O Co O Co O Co O Co O Co O Co O Co O Co O Co O Co O Co O Co O Co O Co O Co O Co O Co O Co O Co O Co O Co O Co O Co O Co O Co O", "substrate_atoms": 32, "positions_from_the_learned_potential_A": [[4.31, 4.31, 7.65], [1.87, 4.32, 7.77], [-1.88, 4.32, 7.77], [2.16, 2.16, 9.33], [2.16, 6.48, 9.33], [-0.0, 2.15, 10.88], [-0.01, 6.5, 10.88], [-4.32, 4.32, 12.39], [0.0, 4.32, 12.39], [2.16, 4.32, 13.92], [-2.16, 4.32, 13.92], [2.16, 2.16, 15.45], [-2.16, 2.16, 15.45], [-0.0, 2.16, 16.98], [0.0, 6.48, 16.98], [-4.32, 4.32, 18.51], [0.0, 4.32, 18.51], [2.16, 4.32, 20.03], [-2.16, 4.32, 20.03], [-2.16, 6.48, 21.56], [-2.16, 2.16, 21.56], [0.0, 2.16, 23.09], [0.0, 6.48, 23.09], [-4.32, 4.32, 24.62], [0.0, 4.32, 24.62], [2.15, 4.32, 26.15], [-2.14, 4.32, 26.15], [-2.15, 6.48, 27.66], [-2.15, 2.16, 27.66], [0.01, 1.87, 29.21], [0.01, 6.78, 29.21], [0.0, 4.33, 29.62], [-2.16, 4.34, 52.8], [-0.0, 4.34, 52.83], [-0.0, 2.18, 52.8], [2.16, 2.18, 52.83], [-0.0, 4.34, 50.75], [-0.0, 2.18, 50.73], [2.16, 2.18, 50.75], [-2.17, 4.34, 50.73], [-0.0, 2.18, 48.69], [2.16, 2.18, 48.68], [-2.16, 4.34, 48.69], [-0.0, 4.34, 48.67], [2.16, 2.18, 46.62], [-2.16, 4.34, 46.62], [-0.0, 4.34, 46.62], [-0.0, 2.18, 46.62], [-2.16, 4.34, 44.54], [-0.0, 4.34, 44.54], [-0.0, 2.18, 44.54], [2.16, 2.18, 44.54], [0.0, 4.34, 42.46], [0.0, 2.18, 42.46], [2.16, 2.18, 42.46], [-2.16, 4.34, 42.46], [0.01, 2.17, 40.37], [2.17, 2.17, 40.37], [-2.16, 4.33, 40.37], [0.01, 4.33, 40.37], [2.17, 2.17, 38.29], [-2.15, 4.33, 38.29], [0.01, 4.33, 38.29], [0.01, 2.17, 38.29], [-2.15, 4.33, 36.23], [0.01, 4.33, 36.25], [0.01, 2.18, 36.22], [2.17, 2.17, 36.24], [0.01, 4.33, 34.15], [0.01, 2.19, 34.18], [2.17, 2.17, 34.16], [-2.14, 4.33, 34.19], [2.22, 4.33, 32.15], [2.17, 2.17, 32.13], [0.01, 6.54, 32.05], [0.0, 4.33, 32.01], [-0.0, 6.5, 52.8], [-2.17, 2.18, 52.83], [2.16, 4.34, 52.8], [-0.0, 0.02, 52.83], [-2.16, 2.18, 50.75], [2.16, 4.34, 50.73], [-0.0, 0.02, 50.75], [-0.0, 6.5, 50.73], [2.16, 4.34, 48.69], [-0.0, 0.02, 48.68], [-0.0, 6.5, 48.69], [-2.16, 2.18, 48.67], [-0.0, 0.02, 46.62], [-0.0, 6.5, 46.62], [-2.16, 2.18, 46.62], [2.16, 4.34, 46.62], [-0.0, 6.5, 44.54], [-2.16, 2.18, 44.54], [2.16, 4.34, 44.54], [-0.0, 0.02, 44.54], [-2.16, 2.18, 42.46], [2.16, 4.34, 42.46], [0.0, 0.02, 42.46], [0.0, 6.5, 42.46], [2.17, 4.33, 40.37], [0.01, 0.01, 40.37], [0.01, 6.49, 40.37], [-2.16, 2.17, 40.37], [0.01, 0.01, 38.29], [0.01, 6.49, 38.29], [-2.15, 2.17, 38.29], [2.17, 4.33, 38.29], [0.01, 6.48, 36.22], [-2.15, 2.17, 36.24], [2.16, 4.33, 36.23], [0.01, 0.01, 36.24], [-2.15, 2.17, 34.16], [2.15, 4.33, 34.19], [0.01, 0.01, 34.19], [0.01, 6.47, 34.18], [0.01, 2.11, 32.05], [0.01, 0.01, 32.17], [-2.21, 4.33, 32.15], [-2.15, 2.17, 32.13]], "relaxed_positions_A": [[4.31, 4.31, 7.65], [1.87, 4.32, 7.77], [-1.88, 4.32, 7.77], [2.16, 2.16, 9.33], [2.16, 6.48, 9.33], [-0.0, 2.15, 10.88], [-0.01, 6.5, 10.88], [-4.32, 4.32, 12.39], [0.0, 4.32, 12.39], [2.16, 4.32, 13.92], [-2.16, 4.32, 13.92], [2.16, 2.16, 15.45], [-2.16, 2.16, 15.45], [0.0, 2.16, 16.98], [0.0, 6.48, 16.98], [-4.32, 4.32, 18.51], [0.0, 4.32, 18.51], [2.16, 4.32, 20.03], [-2.16, 4.32, 20.03], [-2.16, 6.48, 21.56], [-2.16, 2.16, 21.56], [0.0, 2.16, 23.09], [0.0, 6.48, 23.09], [-4.32, 4.32, 24.62], [0.0, 4.32, 24.62], [2.15, 4.32, 26.16], [-2.14, 4.32, 26.16], [-2.15, 6.48, 27.71], [-2.14, 2.16, 27.71], [0.02, 1.85, 29.27], [0.02, 6.79, 29.27], [0.04, 4.32, 29.73], [-2.17, 4.34, 52.78], [-0.01, 4.34, 52.81], [-0.01, 2.18, 52.78], [2.15, 2.18, 52.81], [-0.01, 4.34, 50.73], [-0.01, 2.18, 50.71], [2.15, 2.18, 50.73], [-2.17, 4.34, 50.71], [-0.01, 2.18, 48.67], [2.15, 2.18, 48.65], [-2.17, 4.34, 48.67], [-0.01, 4.34, 48.65], [2.15, 2.19, 46.6], [-2.17, 4.35, 46.6], [-0.01, 4.35, 46.6], [-0.01, 2.19, 46.6], [-2.17, 4.34, 44.52], [-0.01, 4.34, 44.52], [-0.01, 2.18, 44.52], [2.15, 2.18, 44.52], [-0.01, 4.34, 42.44], [-0.01, 2.18, 42.44], [2.15, 2.18, 42.44], [-2.17, 4.34, 42.44], [-0.0, 2.18, 40.35], [2.16, 2.18, 40.35], [-2.16, 4.34, 40.35], [-0.0, 4.34, 40.35], [2.16, 2.17, 38.27], [-2.16, 4.33, 38.27], [-0.0, 4.33, 38.27], [-0.0, 2.17, 38.27], [-2.15, 4.33, 36.22], [-0.0, 4.33, 36.21], [-0.0, 2.18, 36.2], [2.16, 2.17, 36.21], [-0.0, 4.34, 34.12], [-0.01, 2.19, 34.13], [2.16, 2.17, 34.13], [-2.14, 4.34, 34.16], [2.26, 4.33, 32.14], [2.16, 2.19, 32.1], [-0.01, 6.55, 32.0], [-0.03, 4.33, 32.02], [-0.01, 6.5, 52.78], [-2.17, 2.18, 52.81], [2.15, 4.34, 52.78], [-0.01, 0.02, 52.81], [-2.17, 2.18, 50.73], [2.15, 4.34, 50.71], [-0.01, 0.02, 50.73], [-0.01, 6.5, 50.71], [2.15, 4.34, 48.67], [-0.01, 0.02, 48.65], [-0.01, 6.51, 48.67], [-2.17, 2.18, 48.65], [-0.01, 0.02, 46.6], [-0.01, 6.51, 46.6], [-2.17, 2.19, 46.6], [2.15, 4.35, 46.6], [-0.01, 6.5, 44.52], [-2.17, 2.18, 44.52], [2.15, 4.34, 44.52], [-0.01, 0.02, 44.52], [-2.17, 2.18, 42.44], [2.15, 4.34, 42.44], [-0.01, 0.02, 42.44], [-0.01, 6.5, 42.44], [2.16, 4.34, 40.35], [-0.0, 0.02, 40.35], [-0.0, 6.5, 40.35], [-2.16, 2.18, 40.35], [-0.0, 0.01, 38.27], [-0.0, 6.5, 38.27], [-2.16, 2.17, 38.27], [2.16, 4.33, 38.27], [-0.0, 6.49, 36.2], [-2.16, 2.17, 36.21], [2.15, 4.33, 36.21], [-0.0, 0.01, 36.21], [-2.17, 2.16, 34.14], [2.12, 4.33, 34.16], [0.01, 0.01, 34.18], [0.0, 6.48, 34.13], [0.01, 2.11, 32.02], [0.02, 0.0, 32.16], [-2.19, 4.29, 32.13], [-2.16, 2.15, 32.09]], "largest_force_eV_per_A": 0.072}, "notes_on_the_results": {"warnings": ["CdSe's bare levels, and so the dipole, are those of its partly filled plane, and may be far from a real surface's. So may the line-up, where the crystals hardly bond.", "In r²SCAN's narrower gaps the two crystals' bands overlap, so charge that passes between them may make the offsets too small.", "CoO's d shells can be filled in several ways of nearly equal energy, and no lower one was sought, in the bulk or in a slab. Its gap and the work are less sure for that.", "Alone, the slab of CdSe has rearranged, moving an atom of Cd by 1.4 Å, much as in the joined cell. Its bare levels are that slab's, and the work is measured against it."]}, "run_times": ["structure search with the learned potential PET-MAD and D3 (120 atoms): 290 s on 16 vCPUs (AMD EPYC).", "r²SCAN+rVV10 potentials and edges of a bulk crystal in our DFT code, 2 runs (2 to 4 atoms): 6 to 25 s each on 16 vCPUs (AMD EPYC, Intel Xeon).", "HSE06 band edges of a bulk crystal in our DFT code, 2 runs (2 to 4 atoms): 11 to 16 s each on 16 vCPUs (Intel Xeon).", "r²SCAN+rVV10 relaxation of a slab in our DFT code, 2 runs (120 atoms): 1,521 to 2,728 s each on 60 vCPUs (Intel Xeon).", "r²SCAN+rVV10 single point of a slab in our DFT code, 2 runs (120 atoms): 534 to 718 s each on 60 vCPUs (Intel Xeon).", "r²SCAN+rVV10 relaxation of a slab in our DFT code, 3 runs (32 to 88 atoms): 33 to 549 s each on 16 vCPUs (Intel Xeon).", "r²SCAN+rVV10 single point of a slab in our DFT code, 3 runs (32 to 88 atoms): 34 to 398 s each on 16 vCPUs (Intel Xeon)."]}